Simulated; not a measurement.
{"series": "The 180° wall on (10-10), the zigzag inversion boundary IDB*, in AlN alloyed with B, in arrangement 3", "what_changes": "the share of its Al that is replaced", "about": "These values are gathered from the members' own records, and the series may have further members that aren't given here. A pair of members is compared in the methods that have both. The methods disagree on it if two put it in opposite orders, each by more than any stated margin, and it's otherwise too close to tell if one is within that margin. Signs are counted likewise. A percentage is null where the mean size is within the margin. Agreement between methods doesn't show that they're right.", "quantities": [{"quantity": "the wall's energy, in mJ/m²", "methods_and_checks": ["Plane-wave PAW DFT at 0 K in the DFT code. The structures are r²SCAN+rVV10's, and the other methods are single points on those, scaled to their own lattices. No directly measured wall energy was found to check these against."], "members": [{"member": "4.6%", "r²SCAN+rVV10": 259.0, "r²SCAN": 247.0, "PBEsol": 254.0, "LDA": 268.0, "HSE06": 250.0}, {"member": "8.3%", "r²SCAN+rVV10": 251.0, "r²SCAN": 238.0, "PBEsol": 245.0, "LDA": 259.0, "HSE06": 240.0}, {"member": "13.0%", "r²SCAN+rVV10": 255.0, "r²SCAN": 242.0, "PBEsol": 248.0, "LDA": 263.0, "HSE06": 243.0}, {"member": "16.7%", "r²SCAN+rVV10": 267.0, "r²SCAN": 254.0, "PBEsol": 260.0, "LDA": 277.0, "HSE06": 256.0}, {"member": "20.4%", "r²SCAN+rVV10": 293.0, "r²SCAN": 279.0, "PBEsol": 284.0, "LDA": 302.0, "HSE06": 281.0}], "agreement": {"margin": 10.0, "all methods": {"on_each_member's_sign": {"agree": 5, "disagree": 0}, "on_each_pair's_order": {"agree": 6, "disagree": 0, "too_close_to_tell": 4}}, "r²SCAN against r²SCAN+rVV10": {"on_each_member's_sign": {"agree": 5, "disagree": 0}, "on_each_pair's_order": {"agree": 6, "disagree": 0, "too_close_to_tell": 4}, "mean_difference": -13.0, "mean_absolute_difference_as_percent_of_the_mean_size": 4.9, "mean_absolute_difference_in_changes_between_members_as_percent_of_their_mean_size": 4.2}, "PBEsol against r²SCAN+rVV10": {"on_each_member's_sign": {"agree": 5, "disagree": 0}, "on_each_pair's_order": {"agree": 6, "disagree": 0, "too_close_to_tell": 4}, "mean_difference": -6.8, "mean_absolute_difference_as_percent_of_the_mean_size": 2.6, "mean_absolute_difference_in_changes_between_members_as_percent_of_their_mean_size": 9.4}, "LDA against r²SCAN+rVV10": {"on_each_member's_sign": {"agree": 5, "disagree": 0}, "on_each_pair's_order": {"agree": 6, "disagree": 0, "too_close_to_tell": 4}, "mean_difference": 8.8, "mean_absolute_difference_as_percent_of_the_mean_size": 3.3, "mean_absolute_difference_in_changes_between_members_as_percent_of_their_mean_size": 5.2}, "HSE06 against r²SCAN+rVV10": {"on_each_member's_sign": {"agree": 5, "disagree": 0}, "on_each_pair's_order": {"agree": 6, "disagree": 0, "too_close_to_tell": 4}, "mean_difference": -11.0, "mean_absolute_difference_as_percent_of_the_mean_size": 4.2, "mean_absolute_difference_in_changes_between_members_as_percent_of_their_mean_size": 7.3}}}, {"quantity": "the mean barrier to one step of the wall, in mJ/m²", "methods_and_checks": ["Plane-wave PAW DFT at 0 K in the DFT code. The structures are r²SCAN+rVV10's, and the other methods are single points on those, scaled to their own lattices. These barriers are for a periodic cell, and none has been checked against a measurement. In AlN eight defects' effects on one changed by 100% of their mean size, on average, in a cell of twice the area. The wall was held flat, so that all the rows of atoms in one plane reverse together. A wall that moves row by row meets lower barriers."], "members": [{"member": "4.6%", "r²SCAN+rVV10": 520.0, "r²SCAN": 519.0, "PBEsol": 478.0, "LDA": 504.0, "HSE06": 514.0}, {"member": "8.3%", "r²SCAN+rVV10": 512.0, "r²SCAN": 510.0, "PBEsol": 474.0, "LDA": 498.0, "HSE06": 508.0}, {"member": "13.0%", "r²SCAN+rVV10": 495.0, "r²SCAN": 491.0, "PBEsol": 461.0, "LDA": 486.0, "HSE06": 491.0}, {"member": "16.7%", "r²SCAN+rVV10": 520.0, "r²SCAN": 519.0, "PBEsol": 490.0, "LDA": 512.0, "HSE06": 524.0}, {"member": "20.4%", "r²SCAN+rVV10": 507.0, "r²SCAN": 503.0, "PBEsol": 488.0, "LDA": 515.0, "HSE06": 515.0}], "agreement": {"margin": 10.0, "all methods": {"on_each_member's_sign": {"agree": 5, "disagree": 0}, "on_each_pair's_order": {"agree": 4, "disagree": 1, "too_close_to_tell": 5}}, "r²SCAN against r²SCAN+rVV10": {"on_each_member's_sign": {"agree": 5, "disagree": 0}, "on_each_pair's_order": {"agree": 6, "disagree": 0, "too_close_to_tell": 4}, "mean_difference": -2.4, "mean_absolute_difference_as_percent_of_the_mean_size": 0.5, "mean_absolute_difference_in_changes_between_members_as_percent_of_their_mean_size": 14.3}, "PBEsol against r²SCAN+rVV10": {"on_each_member's_sign": {"agree": 5, "disagree": 0}, "on_each_pair's_order": {"agree": 4, "disagree": 0, "too_close_to_tell": 6}, "mean_difference": -32.6, "mean_absolute_difference_as_percent_of_the_mean_size": 6.4, "mean_absolute_difference_in_changes_between_members_as_percent_of_their_mean_size": 85.7}, "LDA against r²SCAN+rVV10": {"on_each_member's_sign": {"agree": 5, "disagree": 0}, "on_each_pair's_order": {"agree": 4, "disagree": 1, "too_close_to_tell": 5}, "mean_difference": -7.8, "mean_absolute_difference_as_percent_of_the_mean_size": 2.2, "mean_absolute_difference_in_changes_between_members_as_percent_of_their_mean_size": 85.7}, "HSE06 against r²SCAN+rVV10": {"on_each_member's_sign": {"agree": 5, "disagree": 0}, "on_each_pair's_order": {"agree": 4, "disagree": 0, "too_close_to_tell": 6}, "mean_difference": -0.4, "mean_absolute_difference_as_percent_of_the_mean_size": 1.0, "mean_absolute_difference_in_changes_between_members_as_percent_of_their_mean_size": 57.1}}}]}